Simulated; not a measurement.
{"material": "P4₂/nmc ZrO₂(100) on P4/nmm SnO(001)", "family": "junctions of semiconductors and insulators", "design": {"substrate": "SnO", "film": "ZrO2 P4_2/nmc", "fit": 1}, "method": "One abrupt interface between two stoichiometric slabs in vacuum, at 0 K, with the film strained to the substrate. Indices are on the axes of each space group's standard setting. Each crystal was relaxed beforehand in r²SCAN+rVV10 in VASP. The learned potential PET-MAD ranked its faces and endings, and with D3 chose the arrangement, and but for magnetic metals and some other magnets set the film's thinning and inner displacements and each slab's far face, which DFT holds as they are. r²SCAN+rVV10 in our DFT code (PAW, 480 eV, dipole correction) relaxed up to 6 Å on each side of the interface, and the same atoms of each slab alone, for up to three pairs of endings. The values are those of the pair with the highest work of separation less the cost of its two cuts, which is the potential's less what the bare slabs gain in DFT. Band edges are those of the unstrained bulk crystals in HSE06, plus any spin–orbit shift from r²SCAN in VASP, lined up by the atoms' potentials in each slab's middle, and followed to the interface along any field there.", "check_against_measurements": {"summary": "The valence offsets were compared with published measurements on 103 pairs, whatever face was measured, and the conduction offsets on 40, many of them derived from measured gaps. They were 0.91 and 0.93 eV off (root mean square). Half of the valence offsets were within 0.38 eV, but 19 missed by over 1 eV, and the worst by 3.9 eV. Sorted afterwards, those with a face that is said to be made neutral by a partly filled plane, or with a warning of a field, did no better than predicting no change, and those with a gap of over 6 eV were about 1.2 eV off. The work and the dipole are unchecked. About a fifth of the library was added after this comparison: most of its magnets, ordered alloys and semimetals, every crystal of over 24 atoms, and those with Pr, Nd or a noble gas.", "properties": {"valence offset": {"bar": "missed, with a mean error in a change of 0.92 eV, against a bar of 0.35 and 1.76 for predicting no change", "least_change_taken_as_resolved": "0.95 eV"}, "conduction offset": {"bar": "missed, with a mean error in a change of 0.70 eV, against a bar of 0.35 and 1.42 for predicting no change", "least_change_taken_as_resolved": "0.95 eV"}}}, "warnings": ["Nothing tests how far the two crystals would react in time, or whether this interface could be grown. Other faces, endings or oxygen contents can give very different values."], "caution": "Some of these results are doubtful; see the notes after them.", "substrate": {"formula": "SnO", "space_group": "P4/nmm", "lattice_lengths_A": [3.797, 3.797, 4.771], "face": "(001)", "cells_in_the_ending": 1, "outer_planes_before_relaxing": "Sn, O₂ at 1.2 Å, Sn at 2.3 Å", "on_the_relaxed_bare_face": "each element's outermost atom lies at a depth of 0.0 Å for Sn and 1.2 Å for O", "hse06_gap_eV": 0.24, "r2scan_rvv10_gap_without_spin_orbit_coupling_eV": -0.01, "spin_orbit_coupling_included": true, "bare_ionisation_energy_eV": 4.38, "bare_electron_affinity_eV": 4.13}, "film": {"formula": "ZrO2", "space_group": "P4_2/nmc", "lattice_lengths_A": [3.596, 3.596, 5.201], "face": "(100)", "cells_in_the_ending": 1, "outer_planes_before_relaxing": "ZrO₂, ZrO₂ at 1.8 Å", "on_the_relaxed_bare_face": "each element's outermost atom lies at a depth of 0.0 Å for O and 0.4 Å for Zr", "note": "The lattice lengths are the unstrained crystal's, and the bare levels the strained film's.", "hse06_gap_eV": 5.69, "r2scan_rvv10_gap_without_spin_orbit_coupling_eV": 4.58, "spin_orbit_coupling_included": true, "bare_ionisation_energy_eV": 7.36, "bare_electron_affinity_eV": 1.67}, "fit": "3 cells of ZrO₂(100) on 4 of SnO(001), with [001] along [110], in 57.7 Å² and 179 atoms; the film is strained by +3.2% and −0.4% in the plane and −0.2% along its normal", "values": {"valence_offset_eV": -2.92, "conduction_offset_eV": 2.53, "work_of_separation_J_per_m2": 0.43, "shortest_distance_across_A": 3.24, "interface_dipole_eV": 0.07, "alignment": "straddling (type I), with the lower conduction edge in SnO and the higher valence edge in SnO"}, "standard_errors": {}, "definitions": {"valence_offset_eV": "The film's valence edge less the substrate's.", "conduction_offset_eV": "The film's conduction edge less the substrate's.", "work_of_separation_J_per_m2": "The energy to part the interface into two relaxed slabs, with the film still strained.", "shortest_distance_across_A": "The shortest distance between an atom of the substrate and one of the film.", "interface_dipole_eV": "How far joining raises the film's levels against the substrate's, from where a common vacuum level puts them."}, "search": ["the learned potential PET-MAD, with D3's dispersion, relaxed 32 placings, and has a work of separation of 0.48 J/m² for this one", "SnO ends, before relaxing and in one cell of its face, in Sn, O₂ at 1.2 Å, Sn at 2.3 Å", "ZrO₂ ends, before relaxing and in one cell of its face, in ZrO₂, ZrO₂ at 1.8 Å"], "other_endings": [], "bonding": "shortest distance across 3.24 Å (O–Sn, the film's atom first); contacts within 1.17 times their covalent radii and 0.7 Å of both atoms' shortest: Zr–Sn 3.5 per nm² at 3.28 Å", "structure": {"cell_A": [[3.797, 3.797, 0.0], [-7.594, 7.594, 0.0], [0.0, 0.0, 56.0]], "symbols": "Sn O O Sn Sn O O Sn Sn O O Sn Sn O O Sn Sn O O Sn Sn O O Sn Sn O O Sn Sn O O Sn Sn O O Sn Sn O O Sn Sn O O Sn Sn O O Sn Sn O O Sn Sn O O Sn Sn O O Sn Sn O O Sn Sn O O Sn Sn O O Sn Sn O O Sn Sn O O Sn Zr O O Zr O O Zr O O Zr O O Zr O O Zr O O Zr O O Zr O O Zr O O Zr O O Zr O O Zr O O Zr O O Zr O O Zr O O Zr O O Zr O O Zr O O Zr O O Zr O O Zr O O Zr O O Zr O O Zr O O Zr O O Zr O O Zr O O Zr O O Zr O O Zr O O Zr O O Zr O O Zr O O", "substrate_atoms": 80, "positions_from_the_learned_potential_A": [[-3.8, 5.7, 6.64], [-0.01, 7.6, 7.8], [-1.9, 5.7, 7.8], [-1.9, 3.8, 8.96], [-3.8, 5.7, 11.55], [-3.8, 3.8, 12.7], [-1.9, 5.7, 12.7], [-1.9, 3.8, 13.85], [-3.8, 5.7, 16.32], [-3.8, 3.8, 17.47], [-1.9, 5.7, 17.47], [-1.9, 3.8, 18.62], [-3.8, 5.7, 21.09], [-3.8, 3.8, 22.24], [-1.9, 5.7, 22.24], [-1.9, 3.8, 23.39], [-3.85, 5.76, 26.08], [-0.02, 7.58, 27.06], [-1.9, 5.69, 27.07], [-1.9, 3.78, 28.28], [-3.8, 9.5, 6.64], [-3.8, 7.6, 7.8], [-1.9, 9.5, 7.8], [-1.9, 7.6, 8.96], [-3.8, 9.49, 11.55], [-3.8, 7.59, 12.7], [-5.7, 5.7, 12.7], [-1.9, 7.59, 13.85], [-3.8, 9.49, 16.32], [-3.8, 7.59, 17.47], [-5.7, 5.7, 17.47], [-1.9, 7.59, 18.62], [-3.8, 9.49, 21.09], [-3.8, 7.59, 22.24], [-5.7, 5.7, 22.24], [-1.9, 7.59, 23.39], [-3.78, 9.51, 26.24], [-3.75, 7.6, 27.35], [-5.67, 5.69, 27.4], [-1.8, 7.5, 28.31], [-0.0, 1.9, 6.64], [3.79, 3.8, 7.8], [1.89, 1.9, 7.8], [-5.7, 7.6, 8.96], [0.0, 1.9, 11.55], [0.0, 0.0, 12.7], [1.9, 1.9, 12.7], [-5.7, 7.59, 13.85], [0.0, 1.9, 16.32], [0.0, 0.0, 17.47], [1.9, 1.9, 17.47], [-5.7, 7.59, 18.62], [0.0, 1.9, 21.09], [0.0, 0.0, 22.24], [1.9, 1.9, 22.24], [-5.7, 7.59, 23.39], [0.06, 1.83, 26.07], [-0.01, 0.02, 27.4], [1.9, 1.93, 27.35], [-5.68, 7.61, 28.59], [-0.0, 5.7, 6.64], [-0.01, 3.8, 7.8], [1.89, 5.7, 7.8], [1.89, 3.8, 8.96], [-0.0, 5.7, 11.55], [0.0, 3.8, 12.7], [-1.9, 1.9, 12.7], [1.9, 3.8, 13.85], [-0.0, 5.7, 16.32], [0.0, 3.8, 17.47], [-1.9, 1.9, 17.47], [1.9, 3.8, 18.62], [-0.0, 5.7, 21.09], [0.0, 3.8, 22.24], [-1.9, 1.9, 22.24], [1.9, 3.8, 23.39], [-0.01, 5.68, 25.9], [0.0, 3.79, 27.06], [1.89, 5.67, 27.06], [1.8, 3.89, 28.31], [-3.92, 9.37, 48.99], [1.6, 2.24, 49.36], [3.36, 4.0, 49.29], [0.55, 1.19, 47.79], [-4.94, 8.36, 47.53], [-2.99, 10.31, 47.46], [-3.53, 9.78, 45.52], [2.13, 2.77, 45.53], [0.22, 0.86, 45.69], [0.96, 1.6, 43.86], [-4.64, 8.65, 43.86], [-6.54, 6.75, 43.86], [-3.47, 9.82, 42.06], [2.13, 2.77, 42.06], [0.24, 0.87, 42.06], [0.96, 1.6, 40.27], [-4.64, 8.65, 40.27], [-6.54, 6.75, 40.27], [-3.47, 9.82, 38.47], [2.13, 2.77, 38.47], [0.24, 0.87, 38.47], [0.96, 1.6, 36.68], [-4.64, 8.65, 36.68], [-6.54, 6.75, 36.68], [-3.54, 9.76, 35.03], [2.12, 2.77, 34.99], [0.21, 0.87, 34.85], [0.57, 1.21, 32.77], [-4.92, 8.37, 33.05], [-2.97, 10.32, 33.12], [-3.9, 9.39, 31.59], [1.64, 2.24, 31.21], [3.43, 4.0, 31.25], [1.14, 4.31, 48.99], [-0.93, 4.77, 49.36], [0.83, 6.53, 49.29], [-1.98, 3.72, 47.79], [0.13, 3.29, 47.53], [2.07, 5.24, 47.46], [1.54, 4.71, 45.52], [-0.4, 5.3, 45.53], [-2.31, 3.39, 45.69], [-1.57, 4.13, 43.86], [0.42, 3.59, 43.86], [-1.48, 1.69, 43.86], [1.59, 4.76, 42.06], [-0.4, 5.3, 42.06], [-2.29, 3.4, 42.06], [-1.57, 4.13, 40.27], [0.42, 3.59, 40.27], [-1.48, 1.69, 40.27], [1.59, 4.76, 38.47], [-0.4, 5.3, 38.47], [-2.29, 3.4, 38.47], [-1.57, 4.13, 36.68], [0.42, 3.59, 36.68], [-1.48, 1.69, 36.68], [1.54, 4.72, 35.01], [-0.4, 5.3, 34.98], [-2.31, 3.39, 34.83], [-1.96, 3.74, 32.74], [0.13, 3.3, 32.96], [2.08, 5.23, 33.06], [1.17, 4.33, 31.49], [-0.9, 4.8, 31.18], [0.86, 6.57, 31.23], [-1.39, 6.84, 48.99], [-3.46, 7.3, 49.36], [-1.7, 9.06, 49.29], [-4.51, 6.25, 47.79], [-2.4, 5.83, 47.53], [-0.46, 7.77, 47.46], [-0.99, 7.24, 45.52], [-2.93, 7.83, 45.53], [-4.84, 5.92, 45.69], [-4.11, 6.66, 43.86], [-2.11, 6.12, 43.86], [-4.01, 4.22, 43.86], [-0.94, 7.29, 42.06], [-2.93, 7.83, 42.06], [-4.83, 5.93, 42.06], [-4.11, 6.66, 40.27], [-2.11, 6.12, 40.27], [-4.01, 4.22, 40.27], [-0.94, 7.29, 38.47], [-2.93, 7.83, 38.47], [-4.83, 5.93, 38.47], [-4.11, 6.66, 36.68], [-2.11, 6.12, 36.68], [-4.01, 4.22, 36.68], [-0.98, 7.24, 35.01], [-2.93, 7.83, 34.99], [-4.83, 5.91, 34.85], [-4.49, 6.27, 32.77], [-2.4, 5.83, 32.96], [-0.47, 7.79, 33.06], [-1.38, 6.87, 31.49], [-3.46, 7.34, 31.21], [-1.7, 9.13, 31.25]], "relaxed_positions_A": [[-3.8, 5.7, 6.64], [-0.01, 7.6, 7.8], [-1.9, 5.7, 7.8], [-1.9, 3.8, 8.96], [-3.8, 5.7, 11.55], [-3.8, 3.8, 12.7], [-1.9, 5.7, 12.7], [-1.9, 3.8, 13.85], [-3.8, 5.7, 16.32], [-3.8, 3.8, 17.47], [-1.9, 5.7, 17.47], [-1.9, 3.8, 18.62], [-3.8, 5.7, 21.09], [-3.8, 3.8, 22.24], [-1.9, 5.7, 22.24], [-1.9, 3.8, 23.39], [-3.86, 5.75, 26.04], [-0.02, 7.58, 27.02], [-1.91, 5.69, 27.03], [-1.91, 3.78, 28.24], [-3.8, 9.5, 6.64], [-3.8, 7.6, 7.8], [-1.9, 9.5, 7.8], [-1.9, 7.6, 8.96], [-3.8, 9.49, 11.55], [-3.8, 7.59, 12.7], [-5.7, 5.7, 12.7], [-1.9, 7.59, 13.85], [-3.8, 9.49, 16.32], [-3.8, 7.59, 17.47], [-5.7, 5.7, 17.47], [-1.9, 7.59, 18.62], [-3.8, 9.49, 21.09], [-3.8, 7.59, 22.24], [-5.7, 5.7, 22.24], [-1.9, 7.59, 23.39], [-3.79, 9.5, 26.21], [-3.76, 7.59, 27.33], [-5.68, 5.68, 27.37], [-1.8, 7.48, 28.28], [-0.0, 1.9, 6.64], [3.79, 3.8, 7.8], [1.89, 1.9, 7.8], [-5.7, 7.6, 8.96], [0.0, 1.9, 11.55], [0.0, 0.0, 12.7], [1.9, 1.9, 12.7], [-5.7, 7.59, 13.85], [0.0, 1.9, 16.32], [0.0, 0.0, 17.47], [1.9, 1.9, 17.47], [-5.7, 7.59, 18.62], [0.0, 1.9, 21.09], [0.0, 0.0, 22.24], [1.9, 1.9, 22.24], [-5.7, 7.59, 23.39], [0.06, 1.83, 26.04], [-0.01, 0.02, 27.37], [1.9, 1.93, 27.33], [-5.69, 7.6, 28.55], [-0.0, 5.7, 6.64], [-0.01, 3.8, 7.8], [1.89, 5.7, 7.8], [1.89, 3.8, 8.96], [0.0, 5.7, 11.55], [0.0, 3.8, 12.7], [-1.9, 1.9, 12.7], [1.9, 3.8, 13.85], [0.0, 5.7, 16.32], [0.0, 3.8, 17.47], [-1.9, 1.9, 17.47], [1.9, 3.8, 18.62], [0.0, 5.7, 21.09], [0.0, 3.8, 22.24], [-1.9, 1.9, 22.24], [1.9, 3.8, 23.39], [-0.01, 5.68, 25.86], [-0.01, 3.79, 27.03], [1.88, 5.67, 27.02], [1.79, 3.9, 28.28], [-3.92, 9.37, 48.97], [1.6, 2.23, 49.33], [3.36, 4.0, 49.27], [0.55, 1.19, 47.76], [-4.94, 8.36, 47.5], [-2.99, 10.3, 47.43], [-3.53, 9.77, 45.49], [2.13, 2.77, 45.5], [0.22, 0.86, 45.67], [0.96, 1.6, 43.83], [-4.64, 8.65, 43.83], [-6.54, 6.75, 43.83], [-3.47, 9.82, 42.03], [2.13, 2.76, 42.03], [0.24, 0.86, 42.03], [0.96, 1.6, 40.24], [-4.64, 8.65, 40.24], [-6.54, 6.75, 40.24], [-3.47, 9.82, 38.44], [2.13, 2.76, 38.44], [0.24, 0.86, 38.44], [0.96, 1.6, 36.65], [-4.64, 8.65, 36.65], [-6.54, 6.75, 36.65], [-3.53, 9.76, 34.99], [2.13, 2.77, 34.97], [0.21, 0.87, 34.82], [0.57, 1.21, 32.75], [-4.9, 8.4, 33.05], [-2.95, 10.34, 33.08], [-3.9, 9.4, 31.56], [1.63, 2.23, 31.18], [3.42, 4.0, 31.23], [1.14, 4.31, 48.97], [-0.93, 4.77, 49.33], [0.83, 6.53, 49.27], [-1.98, 3.72, 47.76], [0.13, 3.29, 47.5], [2.07, 5.24, 47.43], [1.54, 4.71, 45.49], [-0.4, 5.3, 45.5], [-2.31, 3.39, 45.67], [-1.57, 4.13, 43.83], [0.42, 3.59, 43.83], [-1.48, 1.69, 43.83], [1.59, 4.76, 42.03], [-0.4, 5.3, 42.03], [-2.29, 3.4, 42.03], [-1.57, 4.13, 40.24], [0.42, 3.59, 40.24], [-1.48, 1.69, 40.24], [1.59, 4.76, 38.44], [-0.4, 5.3, 38.44], [-2.29, 3.4, 38.44], [-1.57, 4.13, 36.65], [0.42, 3.59, 36.65], [-1.48, 1.69, 36.65], [1.54, 4.72, 34.97], [-0.4, 5.3, 34.96], [-2.31, 3.39, 34.8], [-1.95, 3.75, 32.72], [0.15, 3.32, 32.96], [2.1, 5.26, 33.03], [1.17, 4.33, 31.47], [-0.91, 4.79, 31.15], [0.86, 6.56, 31.21], [-1.39, 6.84, 48.97], [-3.46, 7.3, 49.33], [-1.7, 9.06, 49.27], [-4.51, 6.25, 47.76], [-2.4, 5.82, 47.5], [-0.46, 7.77, 47.43], [-1.0, 7.24, 45.49], [-2.93, 7.83, 45.5], [-4.84, 5.92, 45.67], [-4.11, 6.66, 43.83], [-2.11, 6.12, 43.83], [-4.01, 4.22, 43.83], [-0.94, 7.29, 42.03], [-2.93, 7.83, 42.03], [-4.83, 5.93, 42.03], [-4.11, 6.66, 40.24], [-2.11, 6.12, 40.24], [-4.01, 4.22, 40.24], [-0.94, 7.29, 38.44], [-2.93, 7.83, 38.44], [-4.83, 5.93, 38.44], [-4.11, 6.66, 36.65], [-2.11, 6.12, 36.65], [-4.01, 4.22, 36.65], [-0.98, 7.24, 34.97], [-2.93, 7.83, 34.97], [-4.83, 5.91, 34.82], [-4.49, 6.28, 32.75], [-2.38, 5.85, 32.96], [-0.44, 7.8, 33.03], [-1.37, 6.87, 31.47], [-3.47, 7.34, 31.18], [-1.7, 9.12, 31.23]], "largest_force_eV_per_A": 0.027}, "notes_on_the_results": {"warnings": ["r²SCAN all but closes SnO's gap, so its edges are less sure."]}, "run_times": ["structure search with the learned potential PET-MAD and D3 (179 atoms): 414 s on 16 vCPUs (AMD EPYC).", "r²SCAN+rVV10 potentials and edges of a bulk crystal in our DFT code, 2 runs (4 to 6 atoms): 4 to 7 s each on 16 vCPUs (AMD EPYC, Intel Xeon).", "HSE06 band edges of a bulk crystal in our DFT code, 2 runs (4 to 6 atoms): 6 to 8 s each on 16 vCPUs (AMD EPYC).", "r²SCAN+rVV10 relaxation of a slab in our DFT code, 3 runs (80 to 179 atoms): 98 to 414 s each on 16 vCPUs (AMD EPYC).", "r²SCAN+rVV10 single point of a slab in our DFT code, 3 runs (80 to 179 atoms): 30 to 289 s each on 16 vCPUs (AMD EPYC, Intel Xeon)."]}